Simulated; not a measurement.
{"formula": "AlTa4Te6Se2", "space_group": "Imm2", "property": "band gap", "method": {"name": "HSE06, without phonons or spin–orbit coupling", "program": "dft", "known_error": "We have no test on such magnets, and in our tests on 44 magnetic insulators of 3d metals HSE06 missed the measured gap by 0.7 eV on average."}, "notes": ["The least direct gap is taken within one spin.", "Spin–orbit coupling, which is left out, may narrow this gap.", "In our tests on 257 tellurides, it took 0.2 eV off the gap in the median, and up to 0.6.", "HSE06's band edges were sought on its k-mesh, at points where the ground state's bands lie at or near their edges, and where its own levels pointed to a narrower gap. So a place that symmetry doesn't fix is usually taken from those bands, and is only rough.", "An atomic sphere holds only a third to three quarters of a 4d or 5d ion's spin.", "Coordinates of k are in the reciprocal axes of the conventional cell.", "The remaining notes are on the crystal's structure and ground state.", "r²SCAN+rVV10 can choose the wrong magnetic order, or give one to a crystal that really has none."], "caution": "Some of these results are doubtful; see the notes after them.", "structure": {"cell": {"a": 7.728, "b": 7.919, "c": 10.961}, "sites": [["Al", "2a", 0, 0, 0], ["Ta", "4c", 0.186, 0, 0.4148], ["Ta", "4d", 0, 0.21, 0.6059], ["Te", "4c", 0.2662, 0, 0.1455], ["Te", "4c", 0.2686, 0, 0.6578], ["Te", "4d", 0, 0.2786, 0.8753], ["Se", "4d", 0, 0.2623, 0.3803]], "relaxed_in": "r²SCAN+rVV10", "starting_structure": "a guess, made by putting other elements into another crystal's structure, and relaxing or resizing it with learned potentials"}, "values": {"band_gap_eV": 0.61, "gap_type": "indirect, but nearly direct", "valence_top_at": "near k = (0, 0, 0.67)", "conduction_bottom_at": "zone-boundary point k = (0, 0, 1)", "least_direct_gap_eV": 0.64, "least_direct_gap_at": "zone-boundary point k = (0, 0, 1)", "band_gap_with_spin_orbit_eV": null, "sizes_of_the_largest_moments_within_atomic_spheres_μB": {"Ta": 0.18}}, "ground_state": {"method": "r²SCAN+rVV10", "program": "dft", "energy_above_hull_meV_per_atom": 0, "band_gap_eV": 0.2, "band_gap_with_spin_orbit_eV": 0.2, "magnetic_order": "ferromagnetic", "kind_of_order_is_decided_in_this_method": false}, "notes_on_the_results": {"notes": ["At their nearest, the two edges' k-points lie 0.19 Å⁻¹ apart.", "Both edges belong to the majority spin.", "HSE06 can hold up moments and open a false gap in a compound of a 4d or 5d metal that is really a metal, as many ruthenates and molybdates are.", "HSE06 with spin–orbit coupling isn't set up here for magnets. The change that the coupling makes in r²SCAN+rVV10 would leave a gap of 0.61 eV, but what it does to this partly filled shell there needn't hold in HSE06.", "The remaining notes are on the crystal's structure and ground state.", "The magnetic order is undecided, since the lowest states are too close to rank with confidence.", "The gap depends on the order: in r²SCAN+rVV10 and on the same k-points, another state, with opposed spins and no net moment, has a gap that is 0.09 eV wider."]}, "run_times": {"this_property": ["HSE06 single point with band energies, 2 runs (13 atoms, 3×3×3 k-mesh, spin-polarised): 78 s (bands at 6 k-points) and 98 s (bands at 4 k-points) on 16 vCPUs (AMD EPYC).", "PBEsol+U single point, 2 runs (13 atoms, 2×2×2 k-mesh, spin-polarised): 20 to 94 s each on 4 vCPUs (AMD EPYC).", "HSE06 single point (13 atoms, 3×3×3 k-mesh, spin-polarised): 59 s on 16 vCPUs (AMD EPYC).", "Together these used 70 vCPU-minutes."]}}